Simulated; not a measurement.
{"formula": "Sr3Lu4O9", "space_group": "R3", "property": "dielectric response", "method": {"name": "r²SCAN perturbation theory, at 0 K", "program": "dft", "known_error": "In our tests against measurements, in r²SCAN, electronic permittivities of main-group and closed-shell compounds were typically 4% too high (65 crystals), and static ones under 20 were 4% off (85, mostly measured at room temperature)."}, "notes": ["The indices and the reflectance, at normal incidence, hold well below the gap and above the vibrations, and the polarisability is by Clausius and Mossotti's relation. A single permittivity is a mean over directions, and the single index and the reflectance follow from the mean electronic permittivity. The principal indices are listed lowest first, and the birefringence is their spread.", "Tensors have x along a and y in the plane of a and b, and a Born tensor is that of the atom at its site's listed position, with a row for each direction of the field. An element's sites are numbered in the structure's order.", "The listed frequencies are harmonic, at Γ and transverse, with each degenerate set given once. Stability away from Γ wasn't calculated.", "The static permittivity is for a cell that keeps its shape, so it leaves out any part from a piezoelectric strain.", "The remaining notes are on the crystal's structure and ground state.", "The gap in r²SCAN is typically 20 to 30% too narrow, by our tests."], "structure": {"cell": {"a": 5.862, "c": 24.71}, "sites": [["Sr", "3a", 0, 0, 0], ["Sr", "3a", 0, 0, 0.1704], ["Sr", "3a", 0, 0, 0.568], ["Lu", "3a", 0, 0, 0.3047], ["Lu", "3a", 0, 0, 0.4296], ["Lu", "3a", 0, 0, 0.743], ["Lu", "3a", 0, 0, 0.8685], ["O", "9b", 0.0218, 0.6133, 0.0351], ["O", "9b", 0.0821, 0.3449, 0.4775], ["O", "9b", 0.0875, 0.7491, 0.9188]], "relaxed_in": "r²SCAN", "starting_structure": "a guess, made by putting other elements into another crystal's structure, and relaxing or resizing it with learned potentials"}, "values": {"static_permittivity": 16.1, "electronic_permittivity": 3.73, "ionic_permittivity": 12.4, "refractive_index": 1.93, "principal_refractive_indices": [1.922, 1.922, 1.951], "birefringence": 0.029, "reflectance_below_the_gap": 0.101, "electronic_polarisability_Å3_per_formula_unit": 27.9, "static_permittivity_tensor": [[13.8, 0, 0], [0, 13.8, 0], [0, 0, 20.7]], "electronic_permittivity_tensor": [[3.69, 0, 0], [0, 3.69, 0], [0, 0, 3.8]], "born_charges_e": [{"site": "Sr1", "mean": 2.43, "tensor": [[2.48, 0.02, 0], [-0.02, 2.48, 0], [0, 0, 2.34]]}, {"site": "Sr2", "mean": 2.46, "tensor": [[2.6, 0.01, 0], [-0.01, 2.6, 0], [0, 0, 2.17]]}, {"site": "Sr3", "mean": 2.53, "tensor": [[2.69, 0.02, 0], [-0.02, 2.69, 0], [0, 0, 2.21]]}, {"site": "Lu1", "mean": 3.64, "tensor": [[3.17, -0.03, 0], [0.03, 3.17, 0], [0, 0, 4.59]]}, {"site": "Lu2", "mean": 3.46, "tensor": [[3.37, 0.05, 0], [-0.05, 3.37, 0], [0, 0, 3.66]]}, {"site": "Lu3", "mean": 3.37, "tensor": [[3.43, 0.05, 0], [-0.05, 3.43, 0], [0, 0, 3.24]]}, {"site": "Lu4", "mean": 3.77, "tensor": [[3.62, -0.17, 0], [0.17, 3.62, 0], [0, 0, 4.06]]}, {"site": "O1", "mean": -2.37, "tensor": [[-2.65, -0.4, 0.14], [-0.42, -2.02, 0.5], [0.27, 0.49, -2.44]]}, {"site": "O2", "mean": -2.42, "tensor": [[-1.87, -0.03, 0.23], [-0.05, -2.92, -0.4], [0.19, -0.47, -2.47]]}, {"site": "O3", "mean": -2.43, "tensor": [[-2.63, 0.42, -0.54], [0.43, -2.15, 0.29], [-0.68, 0.28, -2.51]]}], "infrared_active_frequencies_cm-1": [76, 85, 103, 114, 134, 140, 141, 158, 170, 185, 185, 197, 204, 229, 238, 255, 259, 270, 294, 326, 367, 386, 412, 454, 454, 490, 514, 554, 604, 674], "permittivity_that_each_adds": [1.6, 0.37, 0.12, 0.03, 0.37, 0.0, 0.48, 0.65, 0.04, 0.36, 0.21, 0.09, 0.04, 1.11, 1.64, 1.06, 0.0, 1.32, 0.0, 1.92, 0.04, 0.17, 0.0, 0.28, 0.11, 0.18, 0.07, 0.1, 0.01, 0.0], "other_optical_frequencies_cm-1": [], "highest_polar_longitudinal_frequency_cm-1": 676}, "ground_state": {"method": "r²SCAN", "program": "dft", "energy_above_hull_meV_per_atom": 53, "magnetic_order": "none"}, "notes_on_the_results": {"notes": ["Of the 12.4 that the ions add to the mean permittivity, 1.92 comes from the vibration at 326 cm⁻¹ (kinetic energy 92% O), 1.64 from that at 238 cm⁻¹ (81% O and 17% Lu) and 1.60 from that at 76 cm⁻¹ (78% Sr and 17% Lu). The polar vibrations' mean frequency, weighted by what each adds and taken over inverse squares, is 151 cm⁻¹.", "The lowest optical vibration's kinetic energy is 78% Sr and 17% Lu, and the highest one's 99% O."]}, "run_times": {"this_property": ["r²SCAN DFPT Γ-point phonons, permittivity and Born charges with their ground state (16 atoms, 49 k-points, further k-points of its own for the field's response): 47 s on 16 vCPUs (AMD EPYC)."]}}